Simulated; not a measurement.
{"material": "amorphous Mg₄₈Si₃₆Sr₁₆ oxynitride with 20% N", "family": "silicate, aluminate and oxynitride glasses", "design": {"Al": 0, "Mg": 48, "Sr": 16, "La": 0, "Y": 0, "Sc": 0, "Ta": 0, "Ti": 0, "nitrogen": 20}, "nominal_atomic_percent": {"Mg": 21.46, "Si": 16.1, "Sr": 7.15, "O": 44.23, "N": 11.06}, "method": "One small cell of this glass, which a learned potential quenched from the melt. r²SCAN in the DFT code relaxed the atoms without spin, in a cell whose volume the potential had set, and HSE06 was run on the result. A gap lies between a cell's highest filled and lowest empty levels at Γ, so tail and defect states count. The formation energy is from the elements' crystals and O₂ and N₂ molecules, with no correction. The quench is many orders of magnitude faster than any real melt's, and the glass has no hydrogen or pores, so a deposited film may be denser or lighter. This composition may crystallise, unmix or lose nitrogen when it is really melted.", "check_against_measurements": "None of these values has been checked against measurements.", "atoms_in_the_cell": {"Mg": 17, "N": 8, "O": 35, "Si": 12, "Sr": 6}, "shows_crystalline_order": false, "formation_energy_ev_per_atom": -2.606, "r2scan_gap_ev": 3.234, "hse06_gap_ev": 4.073, "relaxation": {"converged": true, "steps": 8, "energy_change_ev": -0.089, "largest_force_left_ev_per_angstrom": 0.018}, "structure_from_the_learned_potential": {"cubic_cell_side_angstrom": 10.015, "positions_angstrom": {"Mg": [[6.709, 8.487, 5.952], [2.852, 7.107, 1.041], [4.608, 3.232, 6.786], [0.825, 6.617, 3.723], [7.794, 3.986, 9.759], [5.381, 5.917, 6.406], [3.902, 9.705, 1.073], [2.175, 4.988, 6.184], [3.585, 5.174, 9.077], [3.817, 0.605, 8.09], [2.326, 2.036, 0.936], [9.551, 0.432, 5.75], [5.857, 3.48, 3.752], [9.69, 7.624, 6.346], [7.432, 5.778, 4.477], [8.925, 7.044, 1.029], [9.617, 4.651, 7.85]], "N": [[5.64, 6.989, 4.64], [0.353, 8.427, 2.763], [6.155, 4.098, 5.748], [8.253, 9.856, 4.055], [8.09, 2.039, 5.462], [6.212, 7.422, 7.774], [1.857, 3.766, 1.842], [3.507, 8.579, 7.428]], "O": [[6.885, 2.281, 0.202], [3.848, 5.0, 7.165], [4.416, 8.262, 2.365], [2.96, 1.928, 6.55], [5.966, 0.285, 5.696], [7.718, 7.819, 2.331], [7.556, 5.993, 9.85], [1.597, 4.793, 4.303], [9.768, 4.134, 9.924], [2.047, 8.825, 0.64], [4.273, 6.95, 9.66], [3.15, 8.224, 4.667], [0.087, 5.743, 1.969], [0.26, 1.463, 7.272], [8.962, 6.54, 7.785], [5.012, 9.445, 9.386], [3.379, 6.059, 2.92], [7.962, 3.523, 7.817], [10.006, 0.51, 0.998], [1.152, 9.226, 6.106], [2.277, 0.585, 2.369], [2.209, 1.588, 8.975], [1.919, 5.725, 0.006], [6.17, 1.538, 3.416], [8.831, 4.64, 5.592], [4.319, 1.63, 0.86], [5.1, 2.119, 8.336], [7.237, 4.591, 2.91], [8.478, 9.123, 6.832], [1.55, 6.807, 6.182], [8.301, 8.399, 9.588], [4.955, 4.137, 0.069], [8.967, 7.151, 4.558], [3.879, 3.46, 3.719], [1.338, 3.835, 7.486]], "Si": [[2.424, 8.209, 6.187], [7.708, 7.166, 8.645], [8.791, 8.394, 3.444], [4.279, 7.41, 3.771], [5.28, 2.55, 9.935], [2.721, 4.423, 3.156], [7.086, 0.94, 4.643], [4.747, 8.053, 8.52], [1.642, 2.236, 7.549], [7.711, 3.563, 6.166], [1.08, 9.605, 1.799], [0.893, 4.791, 0.867]], "Sr": [[7.461, 0.228, 1.455], [7.35, 1.008, 7.916], [9.45, 3.55, 3.452], [5.896, 6.15, 1.556], [0.498, 9.516, 8.744], [3.759, 0.906, 4.294]]}}, "structure_relaxed_by_dft": {"cubic_cell_side_angstrom": 10.015, "positions_angstrom": {"Mg": [[6.684, 8.479, 5.959], [2.83, 7.129, 1.046], [4.632, 3.247, 6.81], [0.794, 6.599, 3.75], [7.808, 3.987, 9.76], [5.381, 5.904, 6.41], [3.912, 9.706, 1.054], [2.174, 4.968, 6.175], [3.567, 5.198, 9.075], [3.823, 0.596, 8.068], [2.33, 2.037, 0.946], [9.546, 0.422, 5.762], [5.874, 3.479, 3.761], [9.66, 7.624, 6.332], [7.422, 5.758, 4.462], [8.948, 7.066, 1.04], [9.642, 4.657, 7.86]], "N": [[5.634, 6.983, 4.636], [0.354, 8.404, 2.761], [6.18, 4.105, 5.746], [8.25, 9.865, 4.018], [8.098, 2.037, 5.476], [6.215, 7.41, 7.779], [1.873, 3.783, 1.81], [3.501, 8.54, 7.423]], "O": [[6.87, 2.298, 0.22], [3.838, 5.005, 7.164], [4.418, 8.295, 2.371], [2.975, 1.931, 6.549], [5.971, 0.289, 5.705], [7.721, 7.822, 2.319], [7.569, 5.994, 9.869], [1.616, 4.784, 4.283], [9.781, 4.129, 9.928], [2.053, 8.866, 0.664], [4.274, 6.96, 9.686], [3.138, 8.226, 4.655], [0.086, 5.742, 1.973], [0.283, 1.432, 7.28], [8.964, 6.539, 7.792], [5.011, 9.448, 9.36], [3.37, 6.075, 2.869], [7.993, 3.53, 7.816], [9.998, 0.514, 1.025], [1.145, 9.208, 6.109], [2.24, 0.612, 2.422], [2.222, 1.585, 8.978], [1.876, 5.769, 9.998], [6.169, 1.542, 3.435], [8.845, 4.633, 5.581], [4.318, 1.619, 0.87], [5.096, 2.113, 8.349], [7.244, 4.572, 2.894], [8.455, 9.129, 6.798], [1.529, 6.784, 6.135], [8.321, 8.403, 9.584], [4.912, 4.132, 0.075], [8.931, 7.16, 4.553], [3.905, 3.496, 3.692], [1.351, 3.82, 7.491]], "Si": [[2.41, 8.187, 6.176], [7.709, 7.157, 8.661], [8.784, 8.398, 3.437], [4.283, 7.426, 3.766], [5.267, 2.556, 9.944], [2.735, 4.436, 3.126], [7.096, 0.939, 4.648], [4.753, 8.037, 8.524], [1.652, 2.224, 7.553], [7.725, 3.566, 6.169], [1.072, 9.614, 1.828], [0.891, 4.812, 0.867]], "Sr": [[7.461, 0.22, 1.463], [7.351, 1.003, 7.909], [9.428, 3.512, 3.442], [5.909, 6.133, 1.563], [0.511, 9.498, 8.766], [3.777, 0.915, 4.308]]}}, "run_times": ["a learned potential's quench at 7 K/ps in LAMMPS, 4 melts to a run, 4 runs (396 to 400 atoms): 2,886 to 5,282 s each on 4 vCPUs (AMD EPYC, Intel Xeon).", "a learned potential's quench of 6 small cells in LAMMPS (78 atoms): 278 s on 4 vCPUs (AMD EPYC).", "r²SCAN relaxation, 6 runs (76 to 85 atoms): 27 to 79 s each on 16 vCPUs (AMD EPYC, Intel Xeon).", "r²SCAN single point, 6 runs (76 to 85 atoms): 8 to 12 s each on 16 vCPUs (AMD EPYC).", "HSE06 single point, 6 runs (76 to 85 atoms): 20 to 36 s each on 16 vCPUs (AMD EPYC, Intel Xeon)."]}